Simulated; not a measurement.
{"material": "F-43m CdSe(110) on R3m GeTe(11-20)", "family": "junctions of semiconductors and insulators", "design": {"substrate": "GeTe", "film": "CdSe F-43m", "fit": 1}, "method": "One abrupt interface between two stoichiometric slabs in vacuum, at 0 K, with the film strained to the substrate. Indices are on the axes of each space group's standard setting. Each crystal was relaxed beforehand in r²SCAN+rVV10 in VASP. The learned potential PET-MAD ranked its faces and endings, and with D3 chose the arrangement, and but for magnetic metals and some other magnets set the film's thinning and inner displacements and each slab's far face, which DFT holds as they are. r²SCAN+rVV10 in our DFT code (PAW, 480 eV, dipole correction) relaxed up to 6 Å on each side of the interface, and the same atoms of each slab alone, for up to three pairs of endings. The values are those of the pair with the highest work of separation less the cost of its two cuts, which is the potential's less what the bare slabs gain in DFT. Band edges are those of the unstrained bulk crystals in HSE06, plus any spin–orbit shift, lined up by the atoms' potentials in each slab's middle, and followed to the interface along any field there. The spin–orbit shifts of GeTe are HSE06's own, on that build. They're how far the whole zone's edges move, against the mean potential, when the coupling is turned on. The spin–orbit shifts of CdSe are from r²SCAN in VASP.", "check_against_measurements": {"summary": "The valence offsets were compared with published measurements on 103 pairs, whatever face was measured, and the conduction offsets on 40, many of them derived from measured gaps. They were 0.91 and 0.93 eV off (root mean square). Half of the valence offsets were within 0.38 eV, but 19 missed by over 1 eV, and the worst by 3.9 eV. Sorted afterwards, those with a face that is said to be made neutral by a partly filled plane, or with a warning of a field, did no better than predicting no change, and those with a gap of over 6 eV were about 1.2 eV off. The work and the dipole are unchecked. About a fifth of the library was added after this comparison: most of its magnets, ordered alloys and semimetals, every crystal of over 24 atoms, and those with Pr, Nd or a noble gas.", "properties": {"valence offset": {"bar": "missed, with a mean error in a change of 0.92 eV, against a bar of 0.35 and 1.76 for predicting no change", "least_change_taken_as_resolved": "0.95 eV"}, "conduction offset": {"bar": "missed, with a mean error in a change of 0.70 eV, against a bar of 0.35 and 1.42 for predicting no change", "least_change_taken_as_resolved": "0.95 eV"}}}, "known_limit": "Our DFT code often warns that a k-mesh, which is shifted off Γ, lacks the crystal's symmetry. For 107 bulk crystals with that warning, the HSE06 gaps were within 0.1 eV of VASP's. Its effect on the slabs is untested.", "warnings": ["Nothing tests how far the two crystals would react in time, or whether this interface could be grown. Other faces, endings or oxygen contents can give very different values."], "caution": "Some of these results are doubtful; see the notes after them.", "substrate": {"formula": "GeTe", "space_group": "R3m", "lattice_lengths_A": [4.177, 4.177, 10.751], "face": "(11-20)", "cells_in_the_ending": 1, "outer_planes_before_relaxing": "GeTe, GeTe at 2.1 Å", "on_the_relaxed_bare_face": "each element's outermost atom lies at a depth of 0.0 Å for Te and 0.2 Å for Ge", "hse06_gap_eV": 0.6, "r2scan_rvv10_gap_without_spin_orbit_coupling_eV": 0.55, "spin_orbit_coupling_included": true, "bare_ionisation_energy_eV": 4.68, "bare_electron_affinity_eV": 4.08}, "film": {"formula": "CdSe", "space_group": "F-43m", "lattice_lengths_A": [6.111, 6.111, 6.111], "face": "(110)", "cells_in_the_ending": 1, "outer_planes_before_relaxing": "CdSe, CdSe at 2.2 Å", "on_the_relaxed_bare_face": "each element's outermost atom lies at a depth of 0.0 Å for Se and 0.7 Å for Cd", "note": "The lattice lengths are the unstrained crystal's, and the bare levels the strained film's.", "hse06_gap_eV": 1.39, "r2scan_rvv10_gap_without_spin_orbit_coupling_eV": 1.01, "spin_orbit_coupling_included": true, "bare_ionisation_energy_eV": 6.15, "bare_electron_affinity_eV": 4.76}, "fit": "1 cell of CdSe(110) on 1 of GeTe(11-20), with [1-10] along [1-10-1], in 25.9 Å² and 44 atoms; the film is strained by +1.6% and −3.3% in the plane and +1.1% along its normal", "values": {"valence_offset_eV": -1.52, "conduction_offset_eV": -0.73, "work_of_separation_J_per_m2": 0.67, "shortest_distance_across_A": 2.76, "interface_dipole_eV": -0.05, "alignment": "a broken gap (type III), with the lower conduction edge in CdSe and the higher valence edge in GeTe"}, "standard_errors": {"valence_offset_eV": 0.2, "conduction_offset_eV": 0.2, "interface_dipole_eV": 0.2}, "definitions": {"valence_offset_eV": "The film's valence edge less the substrate's.", "conduction_offset_eV": "The film's conduction edge less the substrate's.", "work_of_separation_J_per_m2": "The energy to part the interface into two relaxed slabs, with the film still strained.", "shortest_distance_across_A": "The shortest distance between an atom of the substrate and one of the film.", "interface_dipole_eV": "How far joining raises the film's levels against the substrate's, from where a common vacuum level puts them.", "standard_errors": "Rough allowances for tied endings, a field in a slab, charge in r²SCAN's bands or a semimetal's gap on the k-mesh. They aren't statistical, and leave out the method's own error."}, "search": ["the learned potential PET-MAD, with D3's dispersion, relaxed 32 placings, and has a work of separation of 0.71 J/m² for this one", "GeTe ends, before relaxing and in one cell of its face, in GeTe, GeTe at 2.1 Å", "CdSe ends, before relaxing and in one cell of its face, in CdSe, CdSe at 2.2 Å"], "other_endings": [], "bonding": "shortest distance across 2.76 Å (Se–Ge, the film's atom first); contacts within 1.17 times their covalent radii and 0.7 Å of both atoms' shortest: Se–Ge 3.9 per nm² at 2.76 Å, Cd–Te 3.9 per nm² at 2.86 Å", "structure": {"cell_A": [[4.32, 0.0, 0.0], [0.281, 6.002, 0.0], [0.0, 0.0, 60.48]], "symbols": "Ge Te Ge Te Ge Te Ge Te Ge Te Ge Te Ge Te Ge Te Ge Te Ge Te Ge Te Cd Se Cd Se Cd Se Cd Se Cd Se Cd Se Cd Se Cd Se Cd Se Cd Se Cd Se", "substrate_atoms": 22, "positions_from_the_learned_potential_A": [[4.02, 0.07, 7.86], [4.1, 2.76, 7.59], [2.08, 2.94, 9.47], [2.08, 5.78, 9.66], [4.23, 0.08, 11.93], [4.14, 2.79, 11.85], [2.28, 2.99, 13.92], [2.13, 5.79, 13.92], [4.58, 5.99, 16.0], [4.15, 2.79, 16.0], [2.28, 2.99, 18.09], [2.13, 5.79, 18.09], [4.58, 5.99, 20.18], [4.15, 2.79, 20.18], [2.28, 2.99, 22.27], [2.13, 5.79, 22.27], [4.28, 0.01, 24.34], [4.15, 2.8, 24.36], [2.15, 2.95, 26.55], [2.1, 5.79, 26.49], [4.23, 0.03, 28.49], [4.15, 2.75, 28.49], [3.74, 4.49, 52.16], [1.58, 5.7, 52.89], [1.37, 1.02, 50.64], [3.55, 2.54, 50.46], [3.7, 4.05, 48.29], [1.55, 5.58, 48.38], [1.39, 1.01, 46.16], [3.56, 2.53, 46.16], [3.69, 4.01, 43.97], [1.54, 5.53, 43.97], [1.39, 1.01, 41.79], [3.56, 2.53, 41.79], [3.69, 4.01, 39.6], [1.54, 5.53, 39.6], [1.39, 1.01, 37.42], [3.56, 2.53, 37.42], [3.71, 4.05, 35.29], [1.55, 5.55, 35.21], [1.37, 1.02, 33.02], [3.54, 2.54, 33.11], [3.78, 4.06, 31.03], [1.63, 5.63, 30.77]], "relaxed_positions_A": [[4.02, 0.07, 7.86], [4.1, 2.76, 7.59], [2.08, 2.94, 9.47], [2.08, 5.78, 9.66], [4.23, 0.08, 11.93], [4.14, 2.79, 11.85], [2.28, 2.99, 13.92], [2.13, 5.79, 13.92], [4.58, 5.99, 16.0], [4.15, 2.79, 16.0], [2.28, 2.99, 18.09], [2.13, 5.79, 18.09], [4.58, 5.99, 20.18], [4.15, 2.79, 20.18], [2.28, 2.99, 22.27], [2.13, 5.79, 22.27], [4.27, 0.02, 24.32], [4.14, 2.8, 24.36], [2.2, 2.97, 26.51], [2.11, 5.8, 26.48], [4.2, 0.01, 28.44], [4.16, 2.74, 28.49], [3.74, 4.49, 52.16], [1.57, 5.7, 52.89], [1.37, 1.02, 50.63], [3.54, 2.54, 50.46], [3.69, 4.05, 48.29], [1.54, 5.57, 48.37], [1.38, 1.01, 46.15], [3.55, 2.53, 46.15], [3.68, 4.01, 43.97], [1.53, 5.53, 43.97], [1.38, 1.01, 41.79], [3.55, 2.53, 41.78], [3.68, 4.01, 39.6], [1.53, 5.53, 39.6], [1.38, 1.01, 37.42], [3.55, 2.53, 37.41], [3.7, 4.04, 35.27], [1.54, 5.55, 35.21], [1.36, 1.0, 32.99], [3.53, 2.51, 33.12], [3.73, 4.03, 31.01], [1.59, 5.59, 30.77]], "largest_force_eV_per_A": 0.022}, "notes_on_the_results": {"warnings": ["In r²SCAN's narrower gaps the two crystals' bands overlap, so charge that passes between them may make the offsets too small.", "The comparison with measurements had no search of the whole zone, and took every spin–orbit shift from r²SCAN, so it doesn't test how the edges of GeTe are found here."]}, "run_times": ["structure search with the learned potential PET-MAD and D3 (44 atoms): 92 s on 16 vCPUs (AMD EPYC).", "r²SCAN+rVV10 potentials and edges of a bulk crystal in our DFT code, 2 runs (2 atoms): 6 to 11 s each on 16 vCPUs (AMD EPYC, Intel Xeon).", "HSE06 band edges of a bulk crystal in our DFT code, 2 runs (2 atoms): 11 s each on 16 vCPUs (AMD EPYC, Intel Xeon).", "r²SCAN+rVV10 relaxation of a slab in our DFT code, 3 runs (22 to 44 atoms): 29 to 105 s each on 16 vCPUs (AMD EPYC).", "r²SCAN+rVV10 single point of a slab in our DFT code, 3 runs (22 to 44 atoms): 25 to 51 s each on 16 vCPUs (AMD EPYC, Intel Xeon).", "HSE06 band edges of GeTe, at listed points and over the zone, in our DFT code (2 atoms): 11 s on 16 vCPUs (AMD EPYC).", "HSE06 band edges of GeTe over the zone, without and with spin–orbit coupling, each started from r²SCAN, in our DFT code (2 atoms): 110 s on 16 vCPUs (Intel Xeon).", "HSE06 band edges of CdSe, at listed points and over the zone, in our DFT code (2 atoms): 10 s on 16 vCPUs (AMD EPYC)."]}